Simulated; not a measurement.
{"formula": "Ni6Si2P", "space_group": "P-62m", "property": "orbital make-up of the electronic states", "method": {"name": "r²SCAN, with Löwdin's projections of the states", "program": "our DFT code", "known_error": "In our tests on 61 crystals, our DFT code and VASP agreed within 0.05 eV on a centre and 1 point on a share nine times in ten, but another choice of orbitals often changes a share by 10 to 60% of itself, and typically moves a centre by 0.1 eV, or by 0.3 for an early metal's d and 0.7 for a metal's p."}, "notes": ["Our DFT code projects the states on free atoms' orbitals, made orthogonal by Löwdin's method, and our own script averages over energy, so counts and shares are approximate.", "A shell's centre is the mean energy of the middle 80% of its filled states, over all its element's atoms, and its marks are the means around their 10% and 90% points. Its count includes its share of the bonds, so a formally empty shell has one too.", "Energies are from the Fermi level, and states are counted down to −12 eV, or −17 for Si 3p and P 3p. A shell may have gaps between its marks, so its centre is a mean and needn't be a level. Weight in a distant band can pull a mark far out, and the centre too.", "Densities of states are of both spins, and are converged to about 5%, except beside narrow peaks and in dips. Those at the Fermi level are averaged over about 0.1 eV, so beside a steep edge they take in its tail.", "The rest of the states lies in shells that aren't named, such as most elements' outer s, or in no orbital, as between the atoms. Most metals' empty p shells aren't projected on, so their neighbours' counts and shares take in part of that weight."], "structure": {"cell": {"a": 5.989, "c": 3.15}, "sites": [["Ni", "3f", 0.2584, 0, 0], ["Ni", "3g", 0.6076, 0, 0.5], ["Si", "2c", "1/3", "2/3", 0], ["P", "1b", 0, 0, 0.5]], "relaxed_in": "r²SCAN", "starting_structure": "a guess, made by putting other elements into another crystal's structure, and relaxing or resizing it with learned potentials"}, "values": {"filled_shells": {"Ni 3d": {"electrons_per_atom": 8.9, "centre_eV": -2.8, "lower_mark_eV": -4.9, "upper_mark_eV": -1.4}, "Si 3p": {"electrons_per_atom": 3.1, "centre_eV": -5.08, "lower_mark_eV": -8.1, "upper_mark_eV": -2.0}, "P 3p": {"electrons_per_atom": 3.8, "centre_eV": -6.56, "lower_mark_eV": -8.5, "upper_mark_eV": -2.9}}, "states_at_the_fermi_level_per_eV_per_atom": 0.21, "mean_states_per_eV_per_atom_in_ranges_from_the_fermi_level": {"−1.5 to 0 eV": 0.55, "−0.3 to 0 eV": 0.17, "0 to 0.3 eV": 0.3, "0 to 1.5 eV": 0.39}, "shares_at_the_fermi_level_percent": {"Ni 3d": 64, "Si 3p": 19, "P 3p": 7, "the rest": 10}, "states_at_the_fermi_level_per_eV_per_atom_of_its_element": {"Ni 3d": 0.2, "Si 3p": 0.18, "P 3p": 0.14}}, "ground_state": {"method": "r²SCAN", "program": "our DFT code", "energy_above_hull_meV_per_atom": 0, "magnetic_order": "none"}, "notes_on_the_results": {"notes": ["Within 1.5 eV of the Fermi level the density of states, per eV and atom and averaged over about 0.1 eV, is highest (2.14) at the lower end of that range. Within 1.5 eV of the Fermi level it is lowest (0.12) at −0.40 eV."]}, "run_times": {"this_property": ["Our DFT code, r²SCAN single point with density of states (9 atoms, 539 k-points, 3,549-point k-mesh for the density of states): 61 s on 4 vCPUs (AMD EPYC)."]}}